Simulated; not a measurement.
{"material": "P6₃/mmc Ti(0001) on I4₁/amd BaCu₂O₂(100)", "family": "metals on semiconductors and insulators", "design": {"substrate": "BaCu2O2", "film": "Ti", "fit": 1}, "method": "One abrupt interface between two stoichiometric slabs in vacuum, at 0 K, with the film strained to the substrate. Indices are on the axes of each space group's standard setting. Each crystal was relaxed beforehand in r²SCAN+rVV10 in VASP. The learned potential PET-MAD ranked its faces and endings, and with D3 chose the arrangement, and but for magnetic metals and some other magnets set the film's thinning and inner displacements and each slab's far face, which DFT holds as they are. r²SCAN+rVV10 in our DFT code (PAW, 480 eV, dipole correction) relaxed up to 6 Å on each side of the interface, and the same atoms of each slab alone, for up to three pairs of endings. The values are those of the pair with the highest work of separation less the cost of its two cuts, which is the potential's less what the bare slabs gain in DFT. Band edges are those of the unstrained bulk crystals in HSE06, plus any spin–orbit shift from r²SCAN in VASP, lined up by the atoms' potentials in each slab's middle, and followed to the interface along any field there.", "check_against_measurements": {"summary": "The barriers were compared with published measurements on 249 pairs, whatever face was measured and with a pair's two barriers related by its measured gap, and were 0.45 eV off for electrons and 0.53 for holes (root mean square), with the largest misses on wide gaps. Their differences between two substrates under one metal beat predicting none, though for electrons only narrowly without the gaps of over 5 eV, but those between two metals on one substrate didn't: they were 0.44 eV off against 0.38, though 70% of those measured at 0.2 eV or more had the right sign. The works were compared with those of 62 pairs, mostly from liquid drops on ceramics or glass and then raised by 28% (the median by which the solid metals' calculated surface energies exceed their liquids' measured surface tensions), and were 0.76 J/m² too high on average, most of all on nitrides, SiC and diamond, and their differences were worse than predicting none (1.04 against 0.54 J/m²). The dipole is unchecked. Where two metals' barriers were calculated to differ by 0.65 eV or more, the measured difference was typically a third of that, so a ranking of metals is the calculation's, and may not hold in real contacts. The 25 electron barriers that were calculated at 0.6 eV or less, with 1.5 eV or more for holes, were 0.5 eV too low on average. About a fifth of the library was added after this comparison: most of its magnets, ordered alloys and semimetals, every crystal of over 24 atoms, and those with Pr, Nd or a noble gas. Eleven electron barriers with those metals, seven of them Cr's, were then 0.77 eV off, or 0.43 without Cr on BN, which was 2.2 eV too low. Three more were stopped unfinished.", "properties": {"electron barrier": {"bar": "missed, with an error in a change of substrate of 0.63 eV, against a bar of 0.40 and 1.31 for predicting no change", "least_change_taken_as_resolved": "0.65 eV"}, "hole barrier": {"bar": "missed, with an error in a change of substrate of 0.80 eV, against a bar of 0.40 and 1.71 for predicting no change", "least_change_taken_as_resolved": "0.8 eV"}}, "failed": {"a barrier's change between two metals on one substrate": "an error of 0.44 eV, against a bar of 0.40 and 0.38 for predicting no change", "work of separation": "an error in a change of 1.04 J/m², against a bar of 0.45 and 0.54 for predicting no change"}}, "known_limit": "Against measurements of liquid metals on crystals with a gap, this method's works of separation did worse than predicting no change. They are those of ideal, clean faces, and can be many times the measured ones, above all on diamond, SiC and nitrides. Our DFT code often warns that a k-mesh, which is shifted off Γ, lacks the crystal's symmetry. For 107 bulk crystals with that warning, the HSE06 gaps were within 0.1 eV of VASP's. Its effect on the slabs is untested.", "warnings": ["Nothing tests how far the two crystals would react in time, or whether this interface could be grown. Other faces, endings or oxygen contents can give very different values."], "caution": "Some of these results are doubtful; see the notes after them.", "substrate": {"formula": "BaCu2O2", "space_group": "I4_1/amd", "lattice_lengths_A": [5.693, 5.693, 10.027], "face": "(100)", "cells_in_the_ending": 1, "outer_planes_before_relaxing": "Cu, Ba₂Cu₂O₄ at 1.4 Å, Cu₂ at 2.8 Å (the cut goes through a plane of Cu₂, and leaves it partly filled, with Cu)", "on_the_relaxed_bare_face": "each element's outermost atom lies at a depth of 0.0 Å for Cu, 0.3 Å for Ba and 0.3 Å for O", "hse06_gap_eV": 2.58, "r2scan_rvv10_gap_without_spin_orbit_coupling_eV": 1.58, "spin_orbit_coupling_included": true, "bare_ionisation_energy_eV": 4.38, "bare_electron_affinity_eV": 1.79}, "film": {"formula": "Ti", "space_group": "P6_3/mmc", "lattice_lengths_A": [2.93, 2.93, 4.638], "face": "(0001)", "cells_in_the_ending": 1, "outer_planes_before_relaxing": "Ti, Ti at 2.3 Å", "note": "The lattice lengths are the unstrained crystal's, and the bare levels the strained film's.", "bare_work_function_eV": 4.78}, "fit": "8 cells of Ti(0001) on 1 of BaCu₂O₂(100), with [11-20] along [010], in 57.1 Å² and 110 atoms; the film is strained by −1.2% and −2.9% in the plane and +1.3% along its normal", "values": {"electron_barrier_eV": 0.4, "hole_barrier_eV": 2.18, "work_of_separation_J_per_m2": 2.89, "shortest_distance_across_A": 1.91, "interface_dipole_eV": 2.58}, "standard_errors": {}, "definitions": {"electron_barrier_eV": "The substrate's conduction edge less the Fermi level.", "hole_barrier_eV": "The Fermi level less the substrate's valence edge.", "work_of_separation_J_per_m2": "The energy to part the interface into two relaxed slabs, with the film still strained.", "shortest_distance_across_A": "The shortest distance between an atom of the substrate and one of the film.", "interface_dipole_eV": "How far joining raises the film's levels against the substrate's, from where a common vacuum level puts them."}, "search": ["the learned potential PET-MAD, with D3's dispersion, relaxed 32 placings, and has a work of separation of 3.11 J/m² for this one", "BaCu₂O₂ ends, before relaxing and in one cell of its face, in Cu, Ba₂Cu₂O₄ at 1.4 Å, Cu₂ at 2.8 Å (the cut goes through a plane of Cu₂, and leaves it partly filled, with Cu)", "Ti ends, before relaxing and in one cell of its face, in Ti, Ti at 2.3 Å"], "other_endings": [], "bonding": "shortest distance across 1.91 Å (Ti–O, the film's atom first); contacts within 1.17 times their covalent radii and 0.7 Å of both atoms' shortest: Ti–O 8.8 per nm² at 1.91–1.97 Å, Ti–Cu 8.8 per nm² at 2.50–2.79 Å", "structure": {"cell_A": [[5.693, 0.0, 0.0], [0.0, 10.027, 0.0], [0.0, 0.0, 43.2]], "symbols": "Cu Ba Ba Cu Cu O O O O Cu Cu Ba Ba Cu Cu O O O O Cu Cu Ba Ba Cu Cu O O O O Cu Cu Ba Ba Cu Cu O O O O Cu Cu Ba Ba Cu Cu O O O O Cu Cu Ba Ba Cu Cu O O O O Cu Cu Ba Ba Cu Cu O O O O Cu Ti Ti Ti Ti Ti Ti Ti Ti Ti Ti Ti Ti Ti Ti Ti Ti Ti Ti Ti Ti Ti Ti Ti Ti Ti Ti Ti Ti Ti Ti Ti Ti Ti Ti Ti Ti Ti Ti Ti Ti", "substrate_atoms": 70, "positions_from_the_learned_potential_A": [[0.0, 0.52, 6.8], [2.85, 2.36, 7.17], [0.0, 5.03, 7.18], [1.42, 8.66, 7.2], [4.26, 8.65, 7.2], [5.69, 2.37, 7.18], [2.84, 4.83, 7.34], [2.84, 9.77, 7.38], [5.69, 7.54, 7.34], [2.85, 6.01, 8.7], [5.69, 1.6, 8.92], [5.69, 7.49, 10.07], [2.85, 9.96, 10.08], [4.27, 3.7, 10.02], [1.41, 3.7, 10.02], [2.85, 7.3, 10.03], [5.69, 0.15, 10.1], [5.69, 4.87, 10.03], [2.84, 2.54, 10.02], [5.69, 1.25, 11.52], [2.85, 6.27, 11.52], [2.85, 2.51, 12.95], [5.69, 5.01, 12.95], [1.42, 8.77, 12.95], [4.27, 8.77, 12.95], [5.69, 2.4, 12.95], [2.85, 5.12, 12.95], [2.85, 9.92, 12.95], [0.0, 7.62, 12.95], [2.85, 6.27, 14.37], [0.0, 1.25, 14.37], [0.0, 7.52, 15.79], [2.85, 0.0, 15.79], [4.27, 3.76, 15.79], [1.42, 3.76, 15.79], [2.85, 7.42, 15.79], [0.0, 0.1, 15.79], [5.69, 4.91, 15.79], [2.85, 2.61, 15.79], [0.0, 1.25, 17.22], [2.85, 6.27, 17.22], [2.85, 2.51, 18.64], [0.0, 5.01, 18.64], [1.42, 8.77, 18.64], [4.27, 8.77, 18.64], [5.69, 2.4, 18.64], [2.85, 5.12, 18.64], [2.85, 9.92, 18.64], [0.0, 7.62, 18.64], [2.84, 6.1, 20.22], [0.0, 1.18, 20.0], [0.0, 7.47, 21.4], [2.85, 9.91, 21.47], [4.26, 3.75, 21.36], [1.43, 3.74, 21.36], [2.84, 7.26, 21.7], [0.0, 9.98, 21.37], [5.69, 4.88, 21.39], [2.85, 2.56, 21.34], [5.69, 1.09, 22.8], [2.86, 6.38, 23.3], [2.85, 2.67, 24.01], [0.01, 5.07, 24.17], [1.12, 9.45, 24.85], [4.59, 9.45, 24.83], [5.69, 2.62, 23.76], [2.87, 5.29, 24.79], [2.85, 0.15, 24.65], [0.05, 6.62, 26.2], [0.01, 1.8, 25.48], [4.29, 7.7, 36.4], [2.87, 8.56, 34.2], [4.3, 7.69, 31.81], [2.89, 8.67, 29.28], [4.34, 7.71, 27.02], [2.87, 0.18, 36.4], [1.45, 1.04, 34.2], [2.88, 0.17, 31.81], [1.49, 1.03, 29.44], [2.87, 0.25, 26.6], [1.45, 7.7, 36.4], [0.03, 8.56, 34.2], [1.45, 7.69, 31.81], [0.03, 8.46, 29.42], [1.43, 7.71, 27.06], [0.02, 0.18, 36.4], [4.3, 1.04, 34.2], [0.03, 0.17, 31.81], [4.26, 1.03, 29.44], [0.02, 0.1, 27.26], [4.29, 2.68, 36.4], [2.87, 3.55, 34.2], [4.3, 2.68, 31.81], [2.87, 3.66, 29.49], [4.28, 2.76, 27.37], [2.87, 5.19, 36.4], [1.45, 6.05, 34.2], [2.88, 5.18, 31.81], [1.52, 6.11, 29.43], [2.87, 5.14, 26.68], [1.45, 2.68, 36.4], [0.03, 3.55, 34.2], [1.45, 2.68, 31.81], [0.03, 3.48, 29.62], [1.45, 2.75, 27.37], [0.02, 5.19, 36.4], [4.3, 6.05, 34.2], [0.03, 5.18, 31.81], [4.22, 6.12, 29.41], [0.03, 5.16, 27.49]], "relaxed_positions_A": [[0.0, 0.52, 6.8], [2.85, 2.36, 7.17], [0.0, 5.03, 7.18], [1.42, 8.66, 7.2], [4.26, 8.65, 7.2], [5.69, 2.37, 7.18], [2.84, 4.83, 7.34], [2.84, 9.77, 7.38], [5.69, 7.54, 7.34], [2.85, 6.01, 8.7], [5.69, 1.6, 8.92], [5.69, 7.49, 10.07], [2.85, 9.96, 10.08], [4.27, 3.7, 10.02], [1.41, 3.7, 10.02], [2.85, 7.3, 10.03], [5.69, 0.15, 10.1], [5.69, 4.87, 10.03], [2.84, 2.54, 10.02], [5.69, 1.25, 11.52], [2.85, 6.27, 11.52], [2.85, 2.51, 12.95], [5.69, 5.01, 12.95], [1.42, 8.77, 12.95], [4.27, 8.77, 12.95], [5.69, 2.4, 12.95], [2.85, 5.12, 12.95], [2.85, 9.92, 12.95], [0.0, 7.62, 12.95], [2.85, 6.27, 14.37], [0.0, 1.25, 14.37], [0.0, 7.52, 15.79], [2.85, 0.0, 15.79], [4.27, 3.76, 15.79], [1.42, 3.76, 15.79], [2.85, 7.42, 15.79], [0.0, 0.1, 15.79], [5.69, 4.91, 15.79], [2.85, 2.61, 15.79], [0.0, 1.25, 17.22], [2.85, 6.27, 17.22], [2.85, 2.51, 18.64], [0.0, 5.01, 18.64], [1.42, 8.77, 18.64], [4.27, 8.77, 18.64], [5.69, 2.4, 18.64], [2.85, 5.12, 18.64], [2.85, 9.92, 18.64], [0.0, 7.62, 18.64], [2.85, 6.12, 20.19], [0.0, 1.17, 19.98], [0.0, 7.46, 21.43], [2.85, 9.92, 21.51], [4.28, 3.71, 21.36], [1.42, 3.71, 21.36], [2.85, 7.24, 21.67], [0.0, 9.97, 21.32], [5.7, 4.87, 21.37], [2.85, 2.55, 21.34], [5.7, 1.05, 22.81], [2.86, 6.33, 23.24], [2.85, 2.66, 24.03], [0.01, 5.09, 24.19], [1.12, 9.46, 24.85], [4.6, 9.47, 24.84], [5.69, 2.65, 23.69], [2.87, 5.34, 24.79], [2.86, 0.18, 24.78], [0.04, 6.64, 26.24], [0.01, 1.76, 25.4], [4.29, 7.68, 36.43], [2.87, 8.55, 34.24], [4.29, 7.68, 31.85], [2.88, 8.65, 29.34], [4.32, 7.68, 27.09], [2.86, 0.16, 36.43], [1.44, 1.03, 34.24], [2.87, 0.16, 31.85], [1.5, 1.02, 29.46], [2.87, 0.19, 26.71], [1.44, 7.68, 36.43], [0.02, 8.55, 34.24], [1.45, 7.68, 31.85], [0.02, 8.44, 29.47], [1.43, 7.68, 27.11], [0.02, 0.16, 36.43], [4.29, 1.03, 34.24], [0.02, 0.16, 31.85], [4.24, 1.03, 29.46], [0.02, 0.13, 27.3], [4.29, 2.67, 36.43], [2.87, 3.53, 34.24], [4.29, 2.66, 31.85], [2.87, 3.65, 29.51], [4.28, 2.76, 27.39], [2.86, 5.18, 36.43], [1.44, 6.04, 34.24], [2.87, 5.17, 31.85], [1.53, 6.1, 29.46], [2.87, 5.12, 26.68], [1.44, 2.67, 36.43], [0.02, 3.53, 34.24], [1.45, 2.66, 31.85], [0.02, 3.46, 29.65], [1.45, 2.76, 27.39], [0.02, 5.18, 36.43], [4.29, 6.04, 34.24], [0.02, 5.17, 31.85], [4.21, 6.11, 29.45], [0.02, 5.14, 27.51]], "largest_force_eV_per_A": 0.071}, "notes_on_the_results": {"warnings": ["BaCu₂O₂'s bare levels, and so the dipole, are those of its partly filled plane, and may be far from a real surface's. So may the line-up, where the crystals hardly bond.", "The joined cell has rearranged, moving an atom of O in BaCu₂O₂ by 2.1 Å, and another search could end elsewhere.", "The crystals have begun to react or mix, and the values include that. These atoms have lost at least half of their shortest bonds to their own crystal, and are bonded to the other: 2 Cu of BaCu₂O₂ (from O to Ti) and 1 O of BaCu₂O₂ (from Cu to Ti).", "Alone, the slab of BaCu₂O₂ has rearranged, moving an atom of Cu by 1.3 Å. Its bare levels are that slab's, and the work is measured against it."]}, "run_times": ["structure search with the learned potential PET-MAD and D3 (110 atoms): 304 s on 16 vCPUs (AMD EPYC).", "r²SCAN+rVV10 potentials and edges of a bulk crystal in our DFT code (10 atoms): 6 s on 16 vCPUs (AMD EPYC).", "HSE06 band edges of a bulk crystal in our DFT code (10 atoms): 7 s on 16 vCPUs (AMD EPYC).", "r²SCAN+rVV10 relaxation of a slab in our DFT code, 3 runs (40 to 110 atoms): 20 to 459 s each on 16 vCPUs (AMD EPYC, Intel Xeon).", "r²SCAN+rVV10 single point of a slab in our DFT code, 3 runs (40 to 110 atoms): 15 to 632 s each on 16 vCPUs (AMD EPYC, Intel Xeon)."]}